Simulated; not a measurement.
{"formula": "FeRu4Al3", "space_group": "P4/mmm", "property": "magnetic ground state among collinear orders", "method": {"name": "r²SCAN", "program": "dft", "known_error": "On metals of V to Ni other than oxides and halides in our tests, it told rightly whether a magnet has a net moment or is an antiferromagnet in 82 of 96, made strong magnets' net moments 14% too large on average, and gave moments to 13 of 22 that have no magnetic order. Its competing phases and elements may have used any of our builds. Put on one zero, their energies agreed within 0.13 meV per atom in nine of ten, but about one magnetic run in fifty ended in another state."}, "notes": ["The moments are spins alone, and a site's is that within a sphere whose radius is about 0.4 of its atom's shortest bond.", "Plain r²SCAN's moments in the antiferromagnetic metals that we tested were about right where the measured ones are large, but 1 to 2 μB too high where those are about 2 μB or less. Plain r²SCAN also gives moments, small or large, to many metals that have no magnetic order."], "caution": "Some of these results are doubtful; see the notes after them.", "values": {"magnetic_order": "antiferromagnetic", "kind_of_order_is_decided_in_this_method": true, "net_moment_μB_per_formula_unit": 0.0, "site_moments_μB": {"Fe": [2.95, -2.95], "Ru": [0.15, -0.15, 0.0]}, "list_of_orders": [{"order": "the ground state's order (spins opposed in half of the Fe–Fe pairs at 4.20 Å and all at 5.94 Å)", "energy_meV_per_magnetic_atom": -115}, {"order": "spins opposed in half of the Fe–Fe pairs at 4.20 Å and 2/3 at 5.94 Å", "energy_meV_per_magnetic_atom": -45}, {"order": "spins opposed in none of the Fe–Fe pairs at 4.20 Å and 1/3 at 5.94 Å", "energy_meV_per_magnetic_atom": -41}, {"order": "spins opposed in all of the Fe–Fe pairs at 4.20 Å and 1/3 at 5.94 Å", "energy_meV_per_magnetic_atom": -33}, {"order": "parallel spins", "energy_meV_per_magnetic_atom": 0}]}, "structure": {"cell": {"a": 4.198, "c": 5.96}, "sites": [["Fe", "1a", 0, 0, 0], ["Ru", "4i", 0, 0.5, 0.2475], ["Al", "1b", 0, 0, 0.5], ["Al", "1c", 0.5, 0.5, 0], ["Al", "1d", 0.5, 0.5, 0.5]], "relaxed_in": "r²SCAN", "starting_structure": "a guess, made by putting other elements into another crystal's structure, and relaxing or resizing it with learned potentials"}, "ground_state": {"method": "r²SCAN", "program": "dft", "energy_above_hull_meV_per_atom": 0}, "notes_on_the_results": {"notes": ["By their coarse meshes of k-points, the list's energies can be several meV off.", "Spins are opposed in half of the Fe–Fe pairs at 4.20 Å and in all at 5.94 Å. The spins form alternating (101) layers, 3.4 Å apart.", "This is the lowest state found from seven collinear starts. The list's distances and energies, per Fe, are from rougher runs with fewer k-points, on the structure relaxed from parallel spins. With the two compared states relaxed and with the full k-points, this state lies 119 meV per Fe below parallel spins. The list leaves out further states, from +16.7 up."]}}